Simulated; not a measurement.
{"property": "how strain changes a point defect's energies", "host": "zinc-blende AlAs", "formula": "AlAs", "defect": "Be on a site of Al paired with a vacancy of As", "symbol": "Be_Al–v_As", "method": "Plane-wave PAW DFT, in a supercell of 256 sites with one k-point away from Γ, Gaussian smearing of 0.01 eV and no symmetry, at 0 K and without vibrations, dispersion or spin–orbit coupling. Each charge starts from its own lowest site, structure and spin, which a search of many sites, rebonded shapes and random moves had found in r²SCAN and HSE06, without strain and with an older build. Other low shapes or spins were tried again here, and any that came lower was taken. HSE06 relaxed the atoms to 0.005 eV/Å without strain, and to 0.01 at each strain of the series. DD-r²SCAN and r²SCAN each moved the atoms again, without strain. Each method has its own lattice and elastic constants, and its cutoff's middle is 390 eV in HSE06, 450 eV in DD-r²SCAN and 450 eV in r²SCAN. DD-r²SCAN is a dielectric-dependent global hybrid on r²SCAN, whose 12.1% of exact exchange is the inverse of r²SCAN's optical permittivity. G₀W₀ gives only the slope of the host's gap, on r²SCAN's orbitals and lattice and among 6×6×6 k-points. Each relaxed cell was searched for lower electronic states, with an open shell's net spin held. A strained one starts from the unstrained structure and magnetic order, so another form may come lower under strain. Dipoles come from the stress less the perfect supercell's, averaged over the defect's own symmetry. Charged formation energies have Kumagai and Oba's correction, with r²SCAN's static permittivity and its slope in the strain. Their dipoles take the band edge's own slope, in place of the program's estimated offset.", "known_error": "Against measurements, and as a share of their mean size, HSE06 missed the volumes of 12 dopants in Si, Ge, GaAs and diamond by 20% on average, the pressure shifts of 16 levels in Si, Ge, GaAs and InP by 19%, and the traceless dipoles of 6 defects in Si and diamond by 26%, with every clear sign right. Most of those levels' shifts are largely the band's own. No other host was checked, and so no oxide or nitride.", "definitions": "Strain and stress are positive in tension. The conventional cell's a lies along x and its b in the plane of x and y, and tensors are listed as xx, yy, zz, yz, xz and xy. The elastic dipole is minus the formation energy's slope in the strain, with the atoms' chemical potentials fixed. The relaxation volume is that energy's slope in the pressure, where 1 Å³ is 6.24 meV/GPa. It's the crystal's change of volume at a fixed number of sites. An atom's listed neighbours are only its nearest, and may leave out bonds that are over about a tenth longer. So these volumes and the series leave out the new site that a vacancy's atom may take elsewhere, which its formation volume and enthalpy would include. A charged defect's values depend on where its electrons go, and have the Fermi level tied to the valence band's top unless they name the conduction band. Where a strain splits either edge, dipoles and slopes take its mean, while the series takes the highest valence state and the lowest conduction one. Under biaxial strain the crystal is a film on the named plane with a free face, and under uniaxial stress a bar along the named direction with free sides, both by linear elasticity. Slopes are for the printed orientation under each equivalent plane or direction. The series takes at each sign the one that lowers the energy most, as if the defect could turn. Each charge is oriented and turned by itself, so the difference of two charges' printed slopes needn't be a level's.", "notes": ["By the search it can also take the charge -2, at which it wasn't strained.", "At a biaxial strain of -2% in HSE06, the charge 0 may have changed its form, as an atom moved 0.52 Å.", "At a biaxial strain of -1% in HSE06, the charge 0 may have changed its form, as an atom moved 0.45 Å.", "At a uniaxial strain of -1% in HSE06, the charge 0 may have changed its form, as an atom moved 0.49 Å.", "At a biaxial strain of -2% in HSE06, the charge -1 may have changed its form, as an atom moved 0.33 Å.", "At a biaxial strain of -1% in HSE06, the charge -1 may have changed its form, as an atom moved 0.33 Å.", "At a uniaxial strain of -1% in HSE06, the charge -1 may have changed its form, as an atom moved 0.32 Å."], "host_crystal": {"space_group": "F-43m", "a_b_c_Å": {"HSE06": [5.683, 5.683, 5.683], "DD-r²SCAN": [5.668, 5.668, 5.668], "r²SCAN": [5.679, 5.679, 5.679]}, "volume_per_atom_Å3": {"HSE06": 22.94, "DD-r²SCAN": 22.76, "r²SCAN": 22.89}, "bulk_modulus_GPa": {"HSE06": 76, "DD-r²SCAN": 78, "r²SCAN": 76}, "elastic_constants_in_HSE06_GPa": {"C11": 116, "C12": 55, "C44": 57}, "band_gap_eV": {"HSE06": 2.09, "DD-r²SCAN": 2.34, "r²SCAN": 1.81}, "gap_under_pressure_meV_per_GPa": {"HSE06": -21.4, "DD-r²SCAN": -18.2, "r²SCAN": -19.6, "G₀W₀": -13.2}, "dipole_to_add_per_unit_charge_for_the_conduction_band_in_HSE06_eV": [-1.6, -1.6, -1.6, 0.0, 0.0, 0.0]}, "states": [{"charge": 2, "net_spin_μB": 0, "structure_in_HSE06": {"point_group_within_0.04_Å": "3m", "in_words": "One Be has 3 As at 2.21 Å, and lies 0.60 Å from a site of Al, which in the perfect crystal has 4 neighbours at a mean 2.46 Å. A site of As, which in the perfect crystal has 4 neighbours at a mean 2.46 Å, is empty, with 1 Be at 3.06 Å and 3 Al at 3.06 to 3.07 Å from its middle. The host's other largest moves are Al by 0.61 Å, Al by 0.60 Å and Al by 0.60 Å.", "nearest_atoms_Å": ["Be -0.88 -0.88 0.88", "As -1.89 0.80 1.89", "As -1.89 -1.89 -0.80", "As 0.80 -1.89 1.89", "Al -0.90 2.65 -2.65", "Al 2.65 2.65 0.90", "Al 2.65 -0.90 -2.65"]}, "Bader_charges_and_volumes_in_HSE06": "Be +1.56 e and 3.5 Å³; the perfect host's Al +2.07 e and 7.4 Å³; the perfect host's As -2.07 e and 38.5 Å³", "elastic_dipole_eV": {"HSE06": [3.4, 3.4, 3.4, -0.4, -0.4, 0.4], "DD-r²SCAN": [3.2, 3.2, 3.2, -0.4, -0.4, 0.4], "r²SCAN": [3.2, 3.2, 3.2, -0.4, -0.4, 0.4]}, "relaxation_volume_Å3": {"HSE06": 7.1, "DD-r²SCAN": 6.6, "r²SCAN": 6.8}, "relaxation_volume_with_the_Fermi_level_at_the_conduction_band_Å3": {"HSE06": 0.3, "DD-r²SCAN": 0.8, "r²SCAN": 0.5}, "slopes_of_the_formation_energy": {"meV_per_%_of_biaxial_strain": {"(0 0 1), (0 1 0), (1 0 0)": {"HSE06": -35, "DD-r²SCAN": -34, "r²SCAN": -34}}, "meV_per_%_of_strain_under_uniaxial_stress": {"[1 1 0], [1 0 -1], [0 1 -1]": {"HSE06": -22, "DD-r²SCAN": -21, "r²SCAN": -21}, "[1 -1 0], [0 1 1], [1 0 1]": {"HSE06": -13, "DD-r²SCAN": -12, "r²SCAN": -12}}}}, {"charge": 0, "net_spin_μB": 0, "structure_in_HSE06": {"point_group_within_0.04_Å": "3m", "in_words": "One Be has 3 As at 2.21 Å, and lies 0.55 Å from a site of Al, which in the perfect crystal has 4 neighbours at a mean 2.46 Å. A site of As, which in the perfect crystal has 4 neighbours at a mean 2.46 Å, is empty, with 3 Al at 2.21 Å and 1 Be at 3.01 Å from its middle.", "nearest_atoms_Å": ["Be -0.87 -0.87 0.87", "As -1.91 -1.91 -0.78", "As 0.78 -1.91 1.91", "Al 2.19 2.19 0.32", "As -1.91 0.78 1.91", "Al 2.19 -0.32 -2.19", "Al -0.32 2.19 -2.19"]}, "Bader_charges_and_volumes_in_HSE06": "Be +1.56 e and 3.5 Å³", "elastic_dipole_eV": {"HSE06": [-10.5, -10.5, -10.5, -3.4, -3.4, 3.4], "DD-r²SCAN": [-10.3, -10.3, -10.3, -3.3, -3.3, 3.3], "r²SCAN": [-10.0, -10.0, -10.0, -3.3, -3.3, 3.3]}, "relaxation_volume_Å3": {"HSE06": -22.3, "DD-r²SCAN": -21.2, "r²SCAN": -21.3}, "slopes_of_the_formation_energy": {"meV_per_%_of_biaxial_strain": {"(0 0 1), (0 1 0), (1 0 0)": {"HSE06": 111, "DD-r²SCAN": 108, "r²SCAN": 106}}, "meV_per_%_of_strain_under_uniaxial_stress": {"[1 1 0], [1 0 -1], [0 1 -1]": {"HSE06": 20, "DD-r²SCAN": 19, "r²SCAN": 19}, "[1 -1 0], [0 1 1], [1 0 1]": {"HSE06": 88, "DD-r²SCAN": 87, "r²SCAN": 85}}}}, {"charge": -1, "net_spin_μB": 1, "structure_in_HSE06": {"point_group_within_0.04_Å": "m", "in_words": "One Be has 3 As at 2.21 to 2.22 Å, and lies 0.55 Å from a site of Al, which in the perfect crystal has 4 neighbours at a mean 2.46 Å. A site of As, which in the perfect crystal has 4 neighbours at a mean 2.46 Å, is empty, with 1 Al at 1.78 Å, 2 Al at 2.19 Å and 1 Be at 3.01 Å from its middle. The host's other largest moves are Al by 0.73 Å, Al by 0.37 Å and Al by 0.36 Å. The largest moments, in μB, are 0.21 on Al, 0.20 on Al and 0.12 on Al.", "nearest_atoms_Å": ["Be -0.87 0.87 -0.87", "Al 1.98 -0.03 1.98", "Al 2.32 -2.02 -0.30", "Al -0.30 -2.02 2.32", "As 0.79 1.90 -1.91", "As -1.92 -0.78 -1.92", "As -1.92 1.90 0.79"]}, "Bader_charges_and_volumes_in_HSE06": "Be +1.56 e and 3.5 Å³", "elastic_dipole_eV": {"HSE06": [-11.0, -14.6, -11.0, -5.1, -0.9, -5.1], "DD-r²SCAN": [-10.8, -14.4, -10.8, -5.1, -1.0, -5.1], "r²SCAN": [-10.6, -14.1, -10.6, -5.0, -0.9, -5.0]}, "relaxation_volume_Å3": {"HSE06": -25.9, "DD-r²SCAN": -24.6, "r²SCAN": -25.0}, "relaxation_volume_with_the_Fermi_level_at_the_conduction_band_Å3": {"HSE06": -22.5, "DD-r²SCAN": -21.6, "r²SCAN": -21.8}, "slopes_of_the_formation_energy": {"meV_per_%_of_biaxial_strain": {"(0 0 1), (1 0 0)": {"HSE06": 151, "DD-r²SCAN": 149, "r²SCAN": 147}, "(0 1 0)": {"HSE06": 82, "DD-r²SCAN": 78, "r²SCAN": 78}}, "meV_per_%_of_strain_under_uniaxial_stress": {"[1 1 0], [0 1 1]": {"HSE06": 126, "DD-r²SCAN": 125, "r²SCAN": 123}, "[1 -1 0], [0 1 -1]": {"HSE06": 22, "DD-r²SCAN": 21, "r²SCAN": 21}, "[1 0 -1]": {"HSE06": 31, "DD-r²SCAN": 28, "r²SCAN": 29}, "[1 0 1]": {"HSE06": 49, "DD-r²SCAN": 49, "r²SCAN": 48}}}}], "levels": [{"transition": "(+2/0)", "above_the_valence_band_eV": {"HSE06": 0.67, "DD-r²SCAN": 0.71, "r²SCAN": 0.4}, "growth_of_its_distance_from_the_valence_band_meV_per_GPa": {"HSE06": -92, "DD-r²SCAN": -87, "r²SCAN": -88}, "growth_of_its_distance_from_the_conduction_band_meV_per_GPa": {"HSE06": 71, "DD-r²SCAN": 68, "r²SCAN": 68}}, {"transition": "(0/-1)", "above_the_valence_band_eV": {"HSE06": 1.73, "DD-r²SCAN": 1.82, "r²SCAN": 1.5}, "growth_of_its_distance_from_the_valence_band_meV_per_GPa": {"HSE06": -22, "DD-r²SCAN": -21, "r²SCAN": -23}, "growth_of_its_distance_from_the_conduction_band_meV_per_GPa": {"HSE06": 1, "DD-r²SCAN": 3, "r²SCAN": 3}}], "agreement_of_the_methods": "Each of the defect's volumes and slopes has 3 methods. Of the 20 that aren't close to zero, they agree on every sign, and their range is a median 4% of the largest size. They agree on the order of the charges' volumes.", "series_in_HSE06": {"hydrostatic_pressure": {"volume_change_%": [-1.5, 0.0, 1.5], "pressure_GPa": [1.17, 0.0, -1.1], "band_gap_eV": [2.066, 2.091, 2.114], "charge_+2": {"change_in_formation_energy_meV": [48, 0, -53], "the_same_at_the_conduction_band_meV": [-2, 0, -7], "mean_distance_from_Be_to_its_3_nearest_As_Å": [2.197, 2.211, 2.224], "mean_distance_from_an_empty_site_of_As_to_its_neighbours_Å": [3.035, 3.064, 3.092]}, "charge_0": {"change_in_formation_energy_meV": [-169, 0, 147], "mean_distance_from_Be_to_its_3_nearest_As_Å": [2.199, 2.212, 2.225], "mean_distance_from_an_empty_site_of_As_to_its_neighbours_Å": [2.371, 2.412, 2.452]}, "charge_-1": {"change_in_formation_energy_meV": [-194, 0, 173], "mean_distance_from_Be_to_its_3_nearest_As_Å": [2.202, 2.214, 2.227], "mean_distance_from_an_empty_site_of_As_to_its_neighbours_Å": [2.261, 2.291, 2.321]}, "(+2/0)_above_the_valence_band_eV": [0.56, 0.668, 0.769], "(0/-1)_above_the_valence_band_eV": [1.708, 1.733, 1.759]}, "biaxial_strain_on_(0 0 1)_unless_another_is_named": {"strain_%": [-2.0, -1.0, 0.0, 1.0, 2.0], "stress_GPa": [-2.53, -1.23, 0.0, 1.15, 2.24], "volume_change_per_unit_strain": 1.05, "band_gap_eV": [1.918, 2.006, 2.091, 1.98, 1.877], "rise_of_the_valence_top_beyond_its_mean_slope_meV": [76, 36, 0, 65, 129], "what_spin–orbit_coupling_would_add_to_that_rise_meV": [1, 0, 0, -27, -43], "charge_+2": {"change_in_formation_energy_meV": [172, 94, 0, 84, 142], "the_same_at_the_conduction_band_meV": [-174, -76, 0, -138, -286], "mean_distance_from_Be_to_its_3_nearest_As_Å": [2.192, 2.201, 2.211, 2.22, 2.229], "mean_distance_from_an_empty_site_of_As_to_its_neighbours_Å": [3.023, 3.044, 3.064, 3.084, 3.104]}, "charge_0": {"change_in_formation_energy_meV": [-312, -130, 0, 97, 172], "mean_distance_from_Be_to_its_3_nearest_As_Å": [2.196, 2.204, 2.212, 2.221, 2.23], "mean_distance_from_an_empty_site_of_As_to_its_neighbours_Å": [2.432, 2.434, 2.412, 2.442, 2.472]}, "charge_-1": {"plane": ["(0 0 1)", "(0 0 1)", null, "(0 1 0)", "(0 1 0)"], "change_in_formation_energy_meV": [-484, -224, 0, 10, 7], "mean_distance_from_Be_to_its_3_nearest_As_Å": [2.2, 2.207, 2.214, 2.223, 2.232], "mean_distance_from_an_empty_site_of_As_to_its_neighbours_Å": [2.283, 2.301, 2.291, 2.314, 2.338]}, "(+2/0)_above_the_valence_band_eV": [0.427, 0.556, 0.668, 0.675, 0.683], "(0/-1)_above_the_valence_band_eV": [1.561, 1.639, 1.733, 1.645, 1.569]}, "uniaxial_stress_along_[1 1 0]_unless_another_is_named": {"strain_%": [-1.0, 0.0, 1.0], "stress_GPa": [-1.19, 0.0, 1.14], "volume_change_per_unit_strain": 0.51, "band_gap_eV": [2.005, 2.091, 2.03], "rise_of_the_valence_top_beyond_its_mean_slope_meV": [62, 0, 31], "what_spin–orbit_coupling_would_add_to_that_rise_meV": [-25, 0, -3], "charge_+2": {"direction": ["[1 -1 0]", null, "[1 1 0]"], "change_in_formation_energy_meV": [131, 0, 36], "the_same_at_the_conduction_band_meV": [-41, 0, -87], "mean_distance_from_Be_to_its_3_nearest_As_Å": [2.204, 2.211, 2.213], "mean_distance_from_an_empty_site_of_As_to_its_neighbours_Å": [3.055, 3.064, 3.074]}, "charge_0": {"direction": ["[1 -1 0]", null, "[1 1 0]"], "change_in_formation_energy_meV": [-104, 0, 15], "mean_distance_from_Be_to_its_3_nearest_As_Å": [2.207, 2.212, 2.214], "mean_distance_from_an_empty_site_of_As_to_its_neighbours_Å": [2.452, 2.412, 2.426]}, "charge_-1": {"direction": ["[1 1 0]", null, "[1 -1 0]"], "change_in_formation_energy_meV": [-219, 0, -17], "mean_distance_from_Be_to_its_3_nearest_As_Å": [2.209, 2.214, 2.216], "mean_distance_from_an_empty_site_of_As_to_its_neighbours_Å": [2.315, 2.291, 2.308]}, "(+2/0)_above_the_valence_band_eV": [0.551, 0.668, 0.658], "(0/-1)_above_the_valence_band_eV": [1.618, 1.733, 1.701]}}, "run_times": ["r²SCAN relaxation and search for lower states of the perfect supercell, in the DFT code (256 atoms): 180 s on 32 vCPUs (AMD EPYC).", "r²SCAN relaxation, in the DFT code, 7 runs (255 atoms): 197 to 684 s each on 16 vCPUs (AMD EPYC 9755).", "HSE06 relaxation and search for lower states of the perfect supercell, in the DFT code (256 atoms): 62 s on one H200.", "HSE06 relaxation and search for lower states, in the DFT code, 4 runs (255 atoms): 67 to 74 s each on one H100.", "HSE06 relaxations and searches for lower states under strain of the perfect supercell, in the DFT code, 4 runs (256 atoms): 112 to 215 s each on one H200.", "HSE06 relaxations and searches for lower states under strain of the perfect supercell, in the DFT code (256 atoms): 128 s on one H100.", "HSE06 relaxations and searches for lower states under strain, in the DFT code, 3 runs (255 atoms): 476 to 539 s each on one H100.", "DD-r²SCAN relaxation and search for lower states of the perfect supercell, in the DFT code (256 atoms): 93 s on one H100.", "DD-r²SCAN relaxation and search for lower states, in the DFT code, 3 runs (255 atoms): 90 to 134 s each on one H100.", "r²SCAN relaxation and search for lower states, in the DFT code, 3 runs (255 atoms): 352 to 837 s each on 32 vCPUs (AMD EPYC 9755, Intel Xeon 6975P-C)."]}